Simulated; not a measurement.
{"film": "amorphous In–Ga–Zn oxide (In:Ga:Zn = 3:2:1)", "defect": "an oxygen vacancy", "series": "Oxygen vacancies in amorphous In–Ga–Zn oxide (In:Ga:Zn = 3:2:1), from site to site", "method": "Plane-wave PAW DFT in our DFT code, at the one k-point (¼, ¼, ¼) and at the film's own fixed lattice. r²SCAN found the structures, with the middle of a smooth cutoff at 330 eV in the searches and then at 540 eV. HSE06, DD-PBE0 and HISS are single points at those structures, at 510 eV. DD-PBE0 has 1/ε∞ = 0.267 of exact exchange, by the film's calculated ε∞, and HISS is a double range-separated hybrid. An even number of electrons was relaxed without spin, and then tested for a lower magnetic state in r²SCAN, but in the hybrids only at saddles with a narrow gap. \"HSE06, relaxed\" is no single point, but has each structure converged again in HSE06. At each charge DFT relaxed starting structures about the site, and for a full shell that stayed there a learned potential proposed more. The lowest form at the site was taken, which needn't be the lowest in the cell. Where hops were searched, it then settled, step by step, into any lower minimum that it reaches with its electrons kept, either over less than 0.2 eV or, if that minimum is no hop away, by a way no higher than its lowest hop. Values are for the settled form unless they say otherwise. A vacancy lies at that O site of the perfect film which is left over when all O are matched to those by the least movement, so it can move while trapped electrons stay on some of the same metals. An ionised one often settles at another site, and its main level then includes that move. Annealing, which wasn't done, would let an ionised one find lower sites and the glass close up further about it, and so raise its levels. A hop moves an O or H by over 1.5 Å to another site, or changes what an H is bonded to. It keeps any trapped electrons at every minimum and saddle on its way, and in r²SCAN has a barrier back of at least 0.15 eV. Its barrier is r²SCAN's highest saddle over the start, with no zero-point energy or correction for images. Where it has several, those within 0.1 eV of that one were tested too, and some lower ones, as where its prefactor is large. Its rate adds the waiting time over any of them that lengthens the wait by a quarter or more in some method. An untested one may still be the slowest. A rate is along that one way, and counts no time in any minimum but the start. A hop's end may fall further. A single hop may be undone, so these aren't the activation energies of diffusion. Climbing-image nudged elastic bands (NEBs) ran towards the likeliest neighbouring minima. A saddle was sought at each hump, and any that converged was relaxed down both sides, until saddles, or NEBs with no hump, joined the two ends, or a few rounds had run. The lowest hops found are given, with each sort of end in turn. Rates are from harmonic transition-state theory with quantum modes and no thermal expansion, times Skodje and Truhlar's tunnelling factor for a parabolic barrier. A prefactor is one saddle's rate divided by exp(−barrier/kT), so it includes the zero-point energy, which the barrier leaves out. Every method's rate has r²SCAN's prefactor, in which any other mode within 15 cm⁻¹ of zero counts as 15. The modes are the whole cell's, at the lower cutoff. Structures and charges are r²SCAN's. In, Ga and Zn count as bonded to O within 2.65, 2.35 and 2.5 Å, and to H within 2.45, 2.2 and 2.25. A bond to O is broken or made if it passes that by 0.15 Å on both sides. Coordinates are in Å from the O, the vacant site, the H or the middle of two H.", "film's_making": "The film is modelled by 8 cubic, periodic and stoichiometric cells of 174 atoms, with no surface and no hydrogen of their own. A learned potential cooled each from a melt, at 10 K/ps from 1,900 to 700 K, at no pressure. r²SCAN relaxed the cells to zero pressure, though a cube keeps a shear stress of about 1 GPa, and aged them: it put a vacancy (neutral, and +2) or a proton at each O, or a hydride beside each metal atom, relaxed, undid that and relaxed again, and kept any form that was over 0.04 eV lower with no O–O or metal–metal bond. A wider search can still find lower ones. A sputtered or ALD film isn't made so, and its structure may differ.", "known_errors": "At 34 sites r²SCAN's search was repeated with twice the effort and another seed. Of their 50 lowest barriers, 37 stayed within 0.05 eV. The rest moved by a median of 24%, and three several-fold, mostly as the defect began in another form. At the full cutoff and with opposite finite differences, 12 hops' r²SCAN prefactors moved by 0.08 of a decade (root mean square; 20%), but the harmonic approximation itself wasn't tested. Converged again in cells eight times as large, in r²SCAN at the lower cutoff, 61 barriers moved by 0.10 eV (root mean square; 12% of their mean), and most where the defect rearranges the film widely. Nine more had saddles whose filled level lay over r²SCAN's conduction edge or within 0.3 eV of it, and at least four of those ionised. Even with their electrons kept at the defect, the nine fell by 25% on average (17% in HSE06 at those structures), and two by over 75%. At the same structures, 31 r²SCAN barriers differed in VASP by 0.05 eV (root mean square; 6%). Against the RPA at the same structures, 36 barriers of defects with H were on average 12% lower in r²SCAN, and 7 to 8% in HSE06 and DD-PBE0, while HISS's scattered by 12%. For 24 of bare vacancies, the root mean square difference was 5% in HSE06 and DD-PBE0, 10% in r²SCAN and 14% in HISS. ", "lab_check": "We found no measured barrier or rate that is known to be this defect's, so these values are unchecked. Models of films' anneals and transistors' drift that were built on like calculations have missed their tests against measurements.", "cell": {"atoms": "In36 Ga24 Zn12 O102", "side_Å": 13.09, "film's_density_g/cm³": 6.15}, "site": "cell 6, site 150 (InGaZn), an O that was chosen at random, apart from its cell's others", "charges": [{"charge": "+2", "start": {"vacant_O_site_in_the_perfect_film": {"its_metals_(and_how_many_O_each_has)": "Ga at 1.82 Å (4 O), Zn at 1.88 Å (4 O), In at 2.14 Å (5 O)", "Bader_charge_e": -1.28, "electron's_potential_energy_over_the_mean_at_O_eV": 0.2}}, "search": "12 relaxations at neighbouring places, 22 NEBs and 29 saddles", "hops": [{"hop": "the vacancy moves", "saddles_on_the_way": 2, "at_the_highest": "a rearrangement on the way", "film's_change": {"furthest_move": "O by 1.51 Å", "move_over_0.5_Å": "4 O, 1 Ga and 1 Zn", "bonds_broken": "2 In–O, 1 Ga–O and 1 Zn–O", "bonds_made": "3 In–O, 1 Ga–O and 1 Zn–O"}, "saddle": {"its_unstable_mode_moves_most": "O", "moving_O's_metals": "Ga at 1.89 Å (4 O), Zn at 2.03 Å (4 O)", "atoms_within_3.5_Å_of_the_moving_O_xyz": "O 0.00 0.00 0.00; Ga -1.75 0.24 0.67; Zn 1.99 -0.12 -0.35; Ga -0.09 2.05 -1.50; O -1.10 0.73 -2.37; In 0.54 -2.50 1.18; O -1.89 2.09 0.76; Ga -0.84 -1.08 -2.70; O 2.45 -1.96 0.01; O -1.82 -0.20 2.59; O 0.99 -1.29 2.76; O 2.89 0.86 1.12; O 0.97 -1.51 -2.74; O 0.17 1.68 2.80; O -3.19 -0.77 0.10; O 1.03 3.17 -0.22; In 1.66 2.44 1.56; Ga -0.17 -0.08 3.49", "imaginary_wavenumber_cm⁻¹": 176}, "end": {"metals_about_the_emptied_site": "In2Ga2"}, "end_over_the_start_eV": {"r²SCAN": 0.01, "HSE06": 0.02, "DD-PBE0": 0.02, "HISS": 0.02, "HSE06, relaxed": 0.04}, "barrier_eV": {"r²SCAN": 0.34, "HSE06": 0.4, "DD-PBE0": 0.41, "HISS": 0.47, "HSE06, relaxed": 0.42}, "barrier's_range_across_methods": {"eV": 0.12, "percent_of_their_mean": 30}, "zero-point_change_eV": -0.04, "rates": {"100 °C": {"prefactor_THz": 8.6, "log10_of_the_rate_per_second": {"r²SCAN": 8.3, "HSE06": 7.5, "DD-PBE0": 7.4, "HISS": 6.6, "HSE06, relaxed": 7.2}, "range_in_decades": 1.7}, "250 °C": {"prefactor_THz": 7.5, "log10_of_the_rate_per_second": {"r²SCAN": 9.5, "HSE06": 9.0, "DD-PBE0": 8.9, "HISS": 8.4, "HSE06, relaxed": 8.8}, "range_in_decades": 1.2}, "400 °C": {"prefactor_THz": 7.0, "log10_of_the_rate_per_second": {"r²SCAN": 10.3, "HSE06": 9.9, "DD-PBE0": 9.8, "HISS": 9.3, "HSE06, relaxed": 9.7}, "range_in_decades": 0.9}}}, {"hop": "the vacancy moves", "saddles_on_the_way": 1, "film's_change": {"furthest_move": "O by 2.97 Å", "move_over_0.5_Å": "7 O", "bonds_broken": "7 In–O, 1 Ga–O and 2 Zn–O", "bonds_made": "8 In–O, 2 Ga–O and 1 Zn–O"}, "saddle": {"its_unstable_mode_moves_most": "O", "moving_O's_metals": "Zn at 1.96 Å (4 O), In at 2.12 Å (5 O), In at 2.27 Å (6 O)", "atoms_within_3.5_Å_of_the_moving_O_xyz": "O 0.00 0.00 0.00; Zn -0.45 1.90 -0.22; In 2.02 -0.45 0.45; In -0.74 -2.14 0.13; O 0.16 -2.05 -1.81; O 1.04 -1.88 1.72; In -0.03 -0.17 -2.81; O -2.34 1.68 0.09; In -0.35 -0.69 2.90; O 0.65 3.16 0.74; O -1.83 -2.02 2.08; O 1.84 0.86 -2.76; O 2.95 -1.25 -1.25; O -2.29 -0.48 -2.54; O 2.98 1.24 1.24; O -0.09 2.83 -2.03", "imaginary_wavenumber_cm⁻¹": 125}, "end": {"metals_about_the_emptied_site": "In2Zn"}, "end_over_the_start_eV": {"r²SCAN": -1.16, "HSE06": -1.15, "DD-PBE0": -1.16, "HISS": -1.22, "HSE06, relaxed": -1.14}, "barrier_eV": {"r²SCAN": 0.45, "HSE06": 0.6, "DD-PBE0": 0.63, "HISS": 0.83, "HSE06, relaxed": 0.56}, "barrier's_range_across_methods": {"eV": 0.39, "percent_of_their_mean": 63}, "zero-point_change_eV": -0.09, "rates": {"100 °C": {"prefactor_THz": 1000.0, "log10_of_the_rate_per_second": {"r²SCAN": 9.0, "HSE06": 6.9, "DD-PBE0": 6.6, "HISS": 3.7, "HSE06, relaxed": 7.5}, "range_in_decades": 5.2}, "250 °C": {"prefactor_THz": 750.0, "log10_of_the_rate_per_second": {"r²SCAN": 10.6, "HSE06": 9.1, "DD-PBE0": 8.9, "HISS": 6.8, "HSE06, relaxed": 9.5}, "range_in_decades": 3.7}, "400 °C": {"prefactor_THz": 660.0, "log10_of_the_rate_per_second": {"r²SCAN": 11.5, "HSE06": 10.3, "DD-PBE0": 10.1, "HISS": 8.6, "HSE06, relaxed": 10.7}, "range_in_decades": 2.9}}}, {"hop": "the vacancy moves", "saddles_on_the_way": 1, "film's_change": {"furthest_move": "O by 1.75 Å", "move_over_0.5_Å": "4 O, 1 In and 1 Zn", "bonds_broken": "4 In–O and 2 Zn–O", "bonds_made": "3 In–O, 1 Ga–O and 1 Zn–O"}, "saddle": {"its_unstable_mode_moves_most": "O", "moving_O's_metals": "Ga at 1.85 Å (4 O), In at 2.03 Å (5 O), In at 2.30 Å (5 O)", "atoms_within_3.5_Å_of_the_moving_O_xyz": "O 0.00 0.00 0.00; Ga -1.31 -0.23 -1.29; In 0.12 0.02 2.03; In 1.55 1.13 -1.27; O -0.12 0.45 -2.50; Zn 0.96 -2.44 0.13; O 1.54 -1.57 1.76; O -2.50 1.16 -1.02; O 2.80 1.16 0.41; In -1.82 2.52 0.47; O 2.54 -1.89 -0.83; O -1.66 1.56 2.38; O -2.30 -1.65 -1.82", "imaginary_wavenumber_cm⁻¹": 119}, "end": {"metals_about_the_emptied_site": "In3"}, "end_over_the_start_eV": {"r²SCAN": -0.03, "HSE06": 0.02, "DD-PBE0": 0.03, "HISS": 0.07, "HSE06, relaxed": 0.03}, "barrier_eV": {"r²SCAN": 0.45, "HSE06": 0.45, "DD-PBE0": 0.45, "HISS": 0.42, "HSE06, relaxed": 0.46}, "barrier's_range_across_methods": {"eV": 0.05, "percent_of_their_mean": 10}, "zero-point_change_eV": -0.01, "rates": {"100 °C": {"prefactor_THz": 29.0, "log10_of_the_rate_per_second": {"r²SCAN": 7.4, "HSE06": 7.4, "DD-PBE0": 7.4, "HISS": 7.8, "HSE06, relaxed": 7.2}, "range_in_decades": 0.6}, "250 °C": {"prefactor_THz": 31.0, "log10_of_the_rate_per_second": {"r²SCAN": 9.1, "HSE06": 9.2, "DD-PBE0": 9.2, "HISS": 9.5, "HSE06, relaxed": 9.0}, "range_in_decades": 0.4}, "400 °C": {"prefactor_THz": 31.0, "log10_of_the_rate_per_second": {"r²SCAN": 10.1, "HSE06": 10.1, "DD-PBE0": 10.1, "HISS": 10.4, "HSE06, relaxed": 10.0}, "range_in_decades": 0.3}}}]}, {"charge": "0", "start": {"vacant_O_site_in_the_perfect_film": {"its_metals_(and_how_many_O_each_has)": "Ga at 1.82 Å (4 O), Zn at 1.88 Å (4 O), In at 2.14 Å (5 O)", "Bader_charge_e": -1.28, "electron's_potential_energy_over_the_mean_at_O_eV": 0.2}, "trapped_electrons": {"of_the_highest_filled_level": "Ga with 3 O has 20% (and gains 0.65 e), Zn with 3 O has 20% (and gains 0.45 e)", "closest_of_those_metals": "Ga–Zn at 2.65 Å, against 3.25 in the perfect film"}}, "search": "13 relaxations at neighbouring places, 17 NEBs and 18 saddles", "ionising": "It can give electrons to the conduction band. In r²SCAN the lowest such way found has its top 0.23 eV over the start. That is only an upper bound, and has no rate, since the band lies well over its true edge at this k-point.", "hops": "None with a converged saddle and its electrons trapped all the way was found within about 3.5 eV, which doesn't show that there is none."}], "note_on_the_runs": "A run of rough relaxations has up to four, with the time of all and the steps of the longest.", "run_times": ["rough r²SCAN relaxations of a search, in our DFT code, 7 runs (173 atoms): 75 to 532 s each on 8 vCPUs (AMD EPYC).", "rough r²SCAN bands, with their saddles and descents, in our DFT code, 39 runs (173 atoms): 219 to 1,321 s each on 8 vCPUs (AMD EPYC, Intel Xeon).", "r²SCAN saddle search and single point, in our DFT code, 4 runs (173 atoms): 190 to 357 s each on 8 vCPUs (AMD EPYC).", "single points in HSE06, DD-PBE0, HISS, with the search for lower states, in our DFT code, 6 runs (173 atoms): 37 to 43 s each on one H200.", "HSE06 saddle search and single point, in our DFT code, 3 runs (173 atoms): 28 to 57 s each on one H200.", "r²SCAN relaxation and single point, in our DFT code, 3 runs (173 atoms): 151 to 263 s each on 8 vCPUs (AMD EPYC).", "HSE06 relaxation and single point, in our DFT code, 3 runs (173 atoms): 21 to 25 s each on one H200.", "the whole cell's rough r²SCAN force constants, by finite differences, in our DFT code, 4 runs (173 atoms): 167 to 209 s each on one H200."]}